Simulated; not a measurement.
{"formula": "BaSi2P2", "space_group": "P4_2mc", "property": "Seebeck coefficient against doping and temperature", "of": {"carriers": "electrons"}, "method": {"name": "Boltzmann equation at a constant relaxation time, on HSE06's bands with spin–orbit coupling, as our own script fitted them to its levels and r²SCAN's", "program": "The DFT code and BoltzTraP2 26.3.1", "known_error": "In our tests on 16 doped crystals with gaps under 1 eV in r²SCAN, it missed 66 measured coefficients by 20 μV/K in the median, and nine in ten by under 70. Our checks add no k-points between the lines that a note describes, so a value can occasionally be off by several times what they show, above all where many bands cross near an edge, as in a supercell."}, "notes": ["Each mass is that of one parabolic band with as many electrons and the same conductivity or Seebeck coefficient.", "The values without an axis are for grains of all orientations side by side.", "While one sign of carrier conducts, the coefficient depends on how the relaxation time changes with energy, and not on its length. The second set of values has scattering in proportion to the density of states, which in doped crystals missed measurements by more, nearly always falling short, and sometimes had the wrong sign.", "The highest power factor is sought among the dopings of 10¹⁷ to 10²¹ per cm³ that give the coefficient the carriers' own sign, and leave the Fermi level within 0.5 eV of the gap.", "Doping only moves the Fermi level in the static crystal's bands, which is crude at 10²¹ per cm³. Phonon drag and polarons are left out, and whether the crystal can be so doped or so heated isn't calculated."], "structure": {"cell": {"a": 7.509, "c": 8.347}, "sites": [["Ba", "2a", 0, 0, 0], ["Ba", "2c", 0, 0.5, 0.0302], ["Si", "4e", 0.1671, 0.5, 0.6136], ["Si", "4e", 0.3347, 0.5, 0.3704], ["P", "8f", 0.2382, 0.257, 0.7578]], "relaxed_in": "r²SCAN", "starting_structure": "a guess, made by putting other elements into another crystal's structure, and relaxing or resizing it with learned potentials"}, "values": {"net_doping_per_cm3": [1e+18, 1e+19, 1e+20, 1e+21], "seebeck_coefficient_microvolt_per_K": {"300 K": [-553, -357, -179, -44], "600 K": [-650, -452, -259, -86], "900 K": [-695, -498, -301, -116]}, "seebeck_coefficient_with_scattering_by_density_of_states_microvolt_per_K": {"300 K": [-484, -288, -112, -31], "600 K": [-585, -388, -200, -57], "900 K": [-634, -444, -251, -81]}, "seebeck_coefficient_by_axis_microvolt_per_K": {"a": {"300 K": [-549, -354, -178, -44], "600 K": [-649, -451, -258, -86], "900 K": [-694, -497, -300, -115]}, "c": {"300 K": [-577, -380, -191, -47], "600 K": [-659, -460, -264, -90], "900 K": [-699, -503, -306, -119]}}, "conductivity_over_relaxation_time_1e18_per_ohm_m_s": {"300 K": [0.053, 0.53, 5.3, 45], "600 K": [0.05, 0.5, 4.9, 42], "900 K": [0.045, 0.45, 4.5, 39]}, "conductivity_over_relaxation_time_by_axis_1e18_per_ohm_m_s": {"a": {"300 K": [0.069, 0.69, 6.9, 58], "600 K": [0.065, 0.65, 6.4, 54], "900 K": [0.059, 0.58, 5.8, 50]}, "c": {"300 K": [0.019, 0.19, 2.2, 19], "600 K": [0.021, 0.21, 2.1, 18], "900 K": [0.019, 0.19, 1.9, 17]}}, "undoped_seebeck_coefficient_microvolt_per_K": {"900 K": 90}, "undoped_seebeck_coefficient_with_scattering_by_density_of_states_microvolt_per_K": {"900 K": 684}, "undoped_seebeck_coefficient_by_axis_microvolt_per_K": {"a": {"900 K": -39}, "c": {"900 K": 445}}, "undoped_conductivity_over_relaxation_time_1e18_per_ohm_m_s": {"900 K": 0.0019}, "undoped_conductivity_over_relaxation_time_by_axis_1e18_per_ohm_m_s": {"a": {"900 K": 0.0021}, "c": {"900 K": 0.0015}}, "undoped_carriers_of_each_sign_per_cm3": {"900 K": 1.7e+16}, "fermi_level_above_the_conduction_band_bottom_eV": {"300 K": [-0.1, -0.04, 0.04, 0.2], "600 K": [-0.26, -0.14, -0.01, 0.19], "900 K": [-0.44, -0.26, -0.07, 0.17]}, "conductivity_mass_in_electron_masses": {"300 K": [0.54, 0.54, 0.53, 0.63], "600 K": [0.56, 0.56, 0.57, 0.67], "900 K": [0.62, 0.62, 0.63, 0.73]}, "seebeck_mass_in_electron_masses": {"300 K": [1.6, 1.6, 1.7, 1.5], "600 K": [1.7, 1.7, 1.7, 1.5], "900 K": [1.6, 1.6, 1.6, 1.4]}, "highest_power_factor_over_relaxation_time_1e10_W_per_m_K2_s": {"300 K": 20, "600 K": 43, "900 K": 60}, "doping_at_that_power_factor_per_cm3": {"300 K": 2e+20, "600 K": 3e+20, "900 K": 5e+20}, "seebeck_coefficient_at_that_power_factor_microvolt_per_K": {"300 K": -124, "600 K": -162, "900 K": -172}, "gap_of_these_bands_eV": 1.33}, "ground_state": {"method": "r²SCAN", "program": "dft", "energy_above_hull_meV_per_atom": 0, "magnetic_order": "none"}, "notes_on_the_results": {"notes": ["The bands are r²SCAN's, corrected by a fit to HSE06's own levels at 36 k-points. Near the edges the fit misses a point that is left out of it by about 6 meV, on average.", "The bands have a gap of 1.33 eV, against a gap of 0.96 eV in r²SCAN with spin–orbit coupling.", "Within 0.3 eV of their bottom, the conduction bands have minima at R (2 valleys), at M (one valley, 0.03 eV higher), at Γ (one valley, 0.03 eV higher), at a point near k = (0.31, 0, 0) (4 valleys, 0.06 eV higher) and further off at other points. Here k is in the reciprocal axes of the conventional cell. Valleys with a barrier of under 15 meV between them count as one. Where two bands cross, the interpolation can make the crossing look like a valley.", "The sums count the calculated bands' states within 1.2 eV of the band edges, with BoltzTraP2's limit on the Fermi function's argument (fd._FD_XMAX) set to 60. For the second set, our script finds the mean squared velocity at each energy in bins of 0.005 meV, on up to eight randomly shifted k-meshes.", "BoltzTraP2 interpolated the bands from 440 k-points that symmetry leaves distinct, and misses further points near the edges by about 2 meV. The crystal's lattice planes lie up to 8.3 Å apart, so each k-point near a band edge was put on a line of 20 across the zone, at right angles to those planes. As a check, the sums were repeated with lines of half as many, and with a Fourier series that is smoother from one line to the next, each time with other random shifts. That changes the given tables of Seebeck coefficients and conductivities by 1% or less, with a coefficient's size taken as at least 86 μV/K and at most 500.", "The undoped values hang on the gap, and the coefficient above all on the assumption that electrons and holes have the same relaxation time. At 900 K they hold only for a perfect crystal, since a real one's defects can outnumber so few carriers. At 300 and 600 K so few carriers cross the gap that they aren't given.", "The remaining notes are on the crystal's structure and ground state.", "At its size, the gap in r²SCAN is typically 20 to 40% too narrow, by our tests, and can be under half the real one."]}, "run_times": {"this_property": ["r²SCAN+SOC single point with band energies, 6 runs (20 atoms, 36 k-points): from 20 s (bands at 4 k-points) to 2.3 min (bands at 114 k-points) on 16 vCPUs (AMD EPYC), summing to 5.9 min.", "Gaussian-process model of a hybrid's correction to the bands, 3 runs: 2 to 3 s each on 4 vCPUs (AMD EPYC), summing to 7 s.", "HSE06+SOC single point with band energies, 2 runs (20 atoms, 8 k-points, light settings): 4.7 min (bands at 14 k-points) and 5.1 min (bands at 18 k-points) on 16 vCPUs (AMD EPYC).", "r²SCAN+SOC single point with band energies, 2 runs (20 atoms, 36 k-points, bands at 119 k-points): 4.3 to 12 min each on 16 vCPUs (Intel Xeon).", "BoltzTraP2, band interpolation and Boltzmann transport, 3 runs (20 atoms, 24 bands): from 13 s (370 irreducible k-points) to 14 s (440 irreducible k-points) on 4 vCPUs (AMD EPYC), summing to 41 s.", "BoltzTraP2, band interpolation and search for valleys (20 atoms, 24 bands, 208 irreducible k-points): 3 s on 4 vCPUs (AMD EPYC).", "Together these used 8.4 vCPU-hours."]}}